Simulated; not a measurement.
{"title": "Br dissolved in Ni₃Si, between its sites and at its vacancies", "series": ["Br in silicides, at vacancies", "Br in silicides, between the sites", "Light impurities in Ni₃Si, at Ni vacancies", "Light impurities in Ni₃Si, at Si vacancies", "Light impurities in Ni₃Si, between the sites"], "method": "Plane-wave PAW DFT in VASP 6.6.1, in a neutral periodic cell of the ideal crystal, of fixed size, with no spin–orbit coupling. The supercells have no spin, though PBEsol tested the guest's main structures for a moment. The learned potentials PET-MAD-S 1.6 and PET-OMat-S 1.0 proposed structures and shaped the optimiser's steps, and give none of the values. r²SCAN relaxed them with quicker settings: a coarse 2×2×2 k-mesh, a smearing of 0.2 eV, a cutoff of 400 eV, and softer PAW datasets, some with fewer semicore shells. Those also gave the guest's force constants, by central differences with the host held still. Its final energies are single points at 500 eV, with the recommended or harder datasets, on a 6×6×6 mesh in the coarse mesh's density (Harris's energy), extrapolated from a smearing of 0.1 eV to none. For those each structure was given any symmetry that it had within 0.1 Å, and stretched to those datasets' lattice, which was relaxed at 800 eV. r²SCAN+rVV10, PBEsol and RPBE gave single points at those structures on the coarse mesh, stretched to each one's own lattice (for r²SCAN+rVV10 only to first order, by the pressure), and take r²SCAN's correction for the mesh and its force constants. Each relaxed its own gases and elements.", "search": "Each potential relaxed the guest from starts all over the crystal and within 2.8 Å of each vacancy, and shook the lowest forms. Forms with a neighbour of another element in the vacancy, and the guest at that neighbour's site, were also sought. r²SCAN screened the unlike low ones by single points, and relaxed the likeliest. A lower form can be missed, and the guest meets no other defect or guest. Twenty random cases were searched again, harder and from another seed but with the same potentials. They gave no lower interstitial, and one trap that was 0.04 eV lower. ", "definitions": "A solution energy is that of putting one guest atom in the crystal, in the lowest form found, and is positive where that costs energy. It's static unless it has the zero-point energies, of the guest and the gas alone. At a vacancy the guest may take the empty site or lie beside it, and the removed atom joins its own pure element (face-centred cubic Ni; diamond-cubic Si), so those energies are lower in a crystal that is poor in that element, and the sites are not for one equilibrium. A binding energy is that gained when an interstitial guest meets a vacancy that is already there. A solubility is the guests per host atom in equilibrium with 1 bar of each named gas, for an ideal gas and guests that don't meet. Above about −2 it only says how far the guest's activity must fall for the solution to be dilute, and any compound that the guest forms with the host would cap it. Values at a temperature count the guest's own harmonic vibrations and its equivalent places, but not the host's vibrations, expansion, melting or changes of phase, which can be worth a decade or two. A relaxation volume is the defect's swelling of the crystal at a fixed shape: the rise in the cell's pressure times its volume, over the bulk modulus for an even scaling of the perfect crystal. A free crystal's can differ much where the crystal is anisotropic or its atoms shift under pressure, and a small one even in sign. The strain energy is roughly what the even swelling would release, and hasn't been taken off.", "known_errors": "We found no sound measurement for this sort of guest and host, so these values are unchecked. In tests, a still finer mesh moved solution and binding energies by up to 0.07 eV (6%) in eight cases, harder datasets at 600 eV by up to 0.04 eV (1%) in six, and a self-consistent density moved five solution energies by up to 0.03 eV (1%). Seventeen metals' vacancies were within 3% of a second program's. The fine mesh's own correction can be 0.6 eV (20 to 60%), so the other methods, which borrow it, aren't wholly independent. The cell's size wasn't tested. Relaxation volumes come from the coarse mesh, and were up to 12% off for five interstitials, and probably about 20% for copper's vacancy, though one doubtful test gave 50%.", "doubts": ["Some of these results are doubtful; see the notes after them."], "host": {"name": "Ni₃Si", "structure": "Cu₃Au type", "space_group": "Pm-3m (221)", "r²SCAN lattice constants, Å": [3.466, 3.466, 3.466], "r²SCAN bulk modulus, under a uniform stretch with no relaxation, GPa": 239, "supercell": "108 sites, about 10 Å or more from their images", "formation energy, eV per atom": {"r²SCAN": -0.44, "r²SCAN+rVV10": -0.46, "PBEsol": -0.53, "RPBE": -0.43}, "r²SCAN mean Bader charges, e": {"Ni": -0.16, "Si": 0.47}}, "forms": {"as an interstitial": {"solution energy, eV": {"from Br₂ gas": {"static": {"r²SCAN": 7.76, "r²SCAN+rVV10": 7.72, "PBEsol": 7.36, "RPBE": 7.2}, "with zero-point energies": {"r²SCAN": 7.78, "r²SCAN+rVV10": 7.74, "PBEsol": 7.39, "RPBE": 7.23}}, "from HBr, leaving H₂": {"static": {"r²SCAN": 8.3, "r²SCAN+rVV10": 8.25, "PBEsol": 7.89, "RPBE": 7.68}, "with zero-point energies": {"r²SCAN": 8.31, "r²SCAN+rVV10": 8.26, "PBEsol": 7.9, "RPBE": 7.69}}}, "agreement": "r²SCAN, r²SCAN+rVV10, PBEsol and RPBE put the static solution energy from Br₂ gas from 7.20 to 7.76 eV, a spread of 7% of r²SCAN's value.", "log₁₀ of the solubility in this form": {"under Br₂": {"100 °C": {"r²SCAN": -108.9, "r²SCAN+rVV10": -108.4, "PBEsol": -103.5, "RPBE": -101.4}, "400 °C": {"r²SCAN": -62.0, "r²SCAN+rVV10": -61.7, "PBEsol": -59.0, "RPBE": -57.8}, "800 °C": {"r²SCAN": -40.2, "r²SCAN+rVV10": -40.0, "PBEsol": -38.3, "RPBE": -37.6}}, "under HBr and H₂": {"100 °C": {"r²SCAN": -116.6, "r²SCAN+rVV10": -116.0, "PBEsol": -111.1, "RPBE": -108.2}, "400 °C": {"r²SCAN": -66.5, "r²SCAN+rVV10": -66.1, "PBEsol": -63.4, "RPBE": -61.8}, "800 °C": {"r²SCAN": -43.1, "r²SCAN+rVV10": -42.9, "PBEsol": -41.2, "RPBE": -40.2}}}, "r²SCAN's lowest form": {"form": "The guest is on a site of Si, 0.4 Å from its centre. Site with no atom of its own within 0.7 Å: Ni (2.7 Å from the guest). An atom of Si (3.0 Å from the guest) stands on a site of Ni. An atom of Ni (2.2 Å from the guest) lies off the sites, or shares one. An atom of Ni (3.4 Å from the guest) lies off the sites, or shares one.", "guest's nearest atoms' distances, Å": {"Ni": [2.21, 2.3, 2.35, 2.36, 2.38, 2.52, 2.53, 2.6, 2.64, 2.86]}, "guest's Bader charge, e": -0.37, "guest's Bader volume, Å³": 14.5, "quanta of the guest's vibrations, meV": [19, 21, 30], "relaxation volume, Å³": 28.9, "strain energy of the fixed cell, eV": 0.56, "atoms around the guest (x y z from it, Å)": "Ni 0.57 0.08 -2.13; Ni 0.00 -1.77 1.47; Ni -1.88 0.10 1.41; Ni 1.83 0.09 1.49; Ni -0.01 1.90 1.43; Ni 1.83 -1.68 -0.45; Ni -1.82 -1.71 -0.40; Ni 1.75 1.87 -0.44; Ni -1.77 1.92 -0.40; Ni -1.81 0.09 -2.21; Ni -0.09 -2.05 -2.16; Si -0.17 2.05 -2.17; Si -0.03 0.09 3.13; Ni 2.65 0.11 -2.09; Si 0.00 -3.41 -0.33"}}, "at the Ni vacancy": {"lone vacancy's formation energy, eV": {"r²SCAN+rVV10": 1.67, "PBEsol": 1.72, "RPBE": 1.45}, "solution energy, with the making of the vacancy, eV": {"from Br₂ gas": {"static": {"r²SCAN": 4.8, "r²SCAN+rVV10": 4.65, "PBEsol": 4.4, "RPBE": 4.71}, "with zero-point energies": {"r²SCAN": 4.81, "r²SCAN+rVV10": 4.67, "PBEsol": 4.41, "RPBE": 4.73}}, "from HBr, leaving H₂": {"static": {"r²SCAN": 5.34, "r²SCAN+rVV10": 5.18, "PBEsol": 4.93, "RPBE": 5.19}, "with zero-point energies": {"r²SCAN": 5.34, "r²SCAN+rVV10": 5.18, "PBEsol": 4.92, "RPBE": 5.19}}}, "binding energy, eV": {"static": {"r²SCAN": 4.55, "r²SCAN+rVV10": 4.74, "PBEsol": 4.68, "RPBE": 3.94}, "with zero-point energies": {"r²SCAN": 4.55, "r²SCAN+rVV10": 4.74, "PBEsol": 4.69, "RPBE": 3.95}}, "log₁₀ of the vacancies per host atom that would trap half of the guests": {"100 °C": {"r²SCAN": -61.2, "r²SCAN+rVV10": -63.8, "PBEsol": -63.1, "RPBE": -53.0}, "400 °C": {"r²SCAN": -33.9, "r²SCAN+rVV10": -35.3, "PBEsol": -34.9, "RPBE": -29.3}, "800 °C": {"r²SCAN": -21.2, "r²SCAN+rVV10": -22.1, "PBEsol": -21.8, "RPBE": -18.3}}, "in r²SCAN": {"form": "The guest is on a site of Si, 0.23 Å from its centre. An atom of Si (2.8 Å from the guest) stands on a site of Ni.", "guest's nearest atoms' distances, Å": {"Ni": [2.37, 2.46, 2.46, 2.46, 2.46, 2.58, 2.58, 2.61, 2.61, 2.61, 2.61], "Si": [2.76]}, "guest's Bader charge, e": -0.4, "guest's Bader volume, Å³": 14.9, "quanta of the guest's vibrations, meV": [16, 18, 21], "relaxation volume, Å³": 10.7, "strain energy of the fixed cell, eV": 0.08, "atoms around the guest (x y z from it, Å)": "Ni -1.68 -1.68 0.00; Ni -1.65 0.16 1.81; Ni 0.16 -1.65 1.81; Ni -1.65 0.16 -1.81; Ni 0.16 -1.65 -1.81; Ni -1.68 1.95 0.00; Ni 1.95 -1.68 0.00; Ni 1.97 0.18 1.71; Ni 0.18 1.97 1.71; Ni 1.97 0.18 -1.71; Ni 0.18 1.97 -1.71; Si 1.95 1.95 0.00; Si -3.33 0.15 0.00; Si 0.16 -3.33 0.00; Si 0.17 0.17 3.47; Si 0.17 0.17 -3.47"}}, "at the Si vacancy": {"lone vacancy's formation energy, eV": {"r²SCAN+rVV10": 3.87, "PBEsol": 4.1, "RPBE": 3.37}, "solution energy, with the making of the vacancy, eV": {"from Br₂ gas": {"static": {"r²SCAN": 4.83, "r²SCAN+rVV10": 4.71, "PBEsol": 4.57, "RPBE": 4.76}, "with zero-point energies": {"r²SCAN": 4.85, "r²SCAN+rVV10": 4.72, "PBEsol": 4.59, "RPBE": 4.78}}, "from HBr, leaving H₂": {"static": {"r²SCAN": 5.38, "r²SCAN+rVV10": 5.24, "PBEsol": 5.1, "RPBE": 5.24}, "with zero-point energies": {"r²SCAN": 5.37, "r²SCAN+rVV10": 5.24, "PBEsol": 5.1, "RPBE": 5.24}}}, "binding energy, eV": {"static": {"r²SCAN": 6.63, "r²SCAN+rVV10": 6.88, "PBEsol": 6.89, "RPBE": 5.81}, "with zero-point energies": {"r²SCAN": 6.64, "r²SCAN+rVV10": 6.89, "PBEsol": 6.9, "RPBE": 5.82}}, "log₁₀ of the vacancies per host atom that would trap half of the guests": {"100 °C": {"r²SCAN": -88.9, "r²SCAN+rVV10": -92.3, "PBEsol": -92.3, "RPBE": -77.8}, "400 °C": {"r²SCAN": -49.0, "r²SCAN+rVV10": -50.8, "PBEsol": -50.9, "RPBE": -42.8}, "800 °C": {"r²SCAN": -30.5, "r²SCAN+rVV10": -31.6, "PBEsol": -31.6, "RPBE": -26.6}}, "in r²SCAN": {"form": "The guest is on a site of Si, 0.0 Å from its centre.", "guest's nearest atoms' distances, Å": {"Ni": [2.54, 2.54, 2.54, 2.54, 2.54, 2.54, 2.54, 2.54, 2.54, 2.54, 2.54, 2.54]}, "guest's Bader charge, e": -0.38, "guest's Bader volume, Å³": 15.1, "quanta of the guest's vibrations, meV": [17, 17, 17], "relaxation volume, Å³": 8.4, "strain energy of the fixed cell, eV": 0.05, "atoms around the guest (x y z from it, Å)": "Ni 1.80 1.80 0.00; Ni -1.80 1.80 0.00; Ni 1.80 -1.80 0.00; Ni -1.80 -1.80 0.00; Ni 1.80 0.00 1.80; Ni -1.80 0.00 1.80; Ni 0.00 1.80 1.80; Ni 0.00 -1.80 1.80; Ni 1.80 0.00 -1.80; Ni -1.80 0.00 -1.80; Ni 0.00 1.80 -1.80; Ni 0.00 -1.80 -1.80; Si 3.48 0.00 0.00; Si -3.48 0.00 0.00; Si 0.00 3.48 0.00; Si 0.00 -3.48 0.00; Si 0.00 0.00 3.48; Si 0.00 0.00 -3.48"}}}, "notes_on_the_results": {"doubts": ["The fixed cell holds 0.56 eV of strain with the lowest interstitial, and in a larger one its energy would probably be lower by half of that or more."]}, "run_times": ["a perfect crystal, relaxed in r²SCAN in VASP, 4 runs (1 to 4 atoms): 64 to 166 s each on 32 vCPUs (AMD EPYC, Intel Xeon).", "a perfect crystal, relaxed in PBEsol in VASP, 3 runs (1 to 4 atoms): 35 to 103 s each on 32 vCPUs (AMD EPYC, Intel Xeon).", "a perfect crystal, relaxed in RPBE in VASP, 3 runs (1 to 4 atoms): 33 to 78 s each on 32 vCPUs (AMD EPYC, Intel Xeon).", "a perfect crystal, relaxed in r²SCAN+rVV10 in VASP, 3 runs (1 to 4 atoms): 77 to 178 s each on 32 vCPUs (AMD EPYC, Intel Xeon).", "a reference gas, relaxed in r²SCAN in VASP, with its vibrations, 3 runs (2 atoms): 171 to 225 s each on 16 vCPUs (AMD EPYC).", "a reference gas, relaxed in PBEsol in VASP, with its vibrations, 3 runs (2 atoms): 78 to 195 s each on 16 vCPUs (AMD EPYC).", "a reference gas, relaxed in RPBE in VASP, with its vibrations, 3 runs (2 atoms): 80 to 177 s each on 16 vCPUs (AMD EPYC).", "a reference gas, relaxed in r²SCAN+rVV10 in VASP, with its vibrations, 3 runs (2 atoms): 389 to 766 s each on 16 vCPUs (AMD EPYC).", "single points in r²SCAN and r²SCAN+rVV10 in VASP, with Bader charges by critic2, and r²SCAN's levels on the fine mesh, 10 runs (107 to 109 atoms): 1,628 to 6,418 s each on 32 vCPUs (AMD EPYC, Intel Xeon).", "a PBEsol single point in VASP, on the coarse mesh, 10 runs (107 to 109 atoms): 536 to 907 s each on 16 vCPUs (AMD EPYC, Intel Xeon).", "a RPBE single point in VASP, on the coarse mesh, 10 runs (107 to 109 atoms): 456 to 919 s each on 16 vCPUs (AMD EPYC, Intel Xeon).", "a search for forms and paths with the learned potential PET-MAD-S 1.6, which only proposes structures (109 atoms): 1,830 s on 8 vCPUs (AMD EPYC).", "a search for forms and paths with the learned potential PET-OMat-S 1.0, which only proposes structures (109 atoms): 648 s on 8 vCPUs (AMD EPYC).", "the choice of the next runs, with any further paths from the learned potential PET-MAD-S 1.6, 11 runs: 6 to 202 s each on 4 vCPUs (AMD EPYC, Intel Xeon).", "a r²SCAN single point in VASP, to screen a proposed structure, 78 runs (107 to 109 atoms): 560 to 2,043 s each on 16 vCPUs (AMD EPYC, Intel Xeon).", "a r²SCAN relaxation in VASP, with the guest's force constants, 4 runs (108 to 109 atoms): 1,582 to 2,634 s each on 32 vCPUs (AMD EPYC, Intel Xeon).", "a r²SCAN search for a saddle in VASP, with the guest's force constants and a descent to its ends, 6 runs (109 atoms): 2,467 to 13,052 s each on 32 vCPUs (AMD EPYC, Intel Xeon).", "PBEsol single points in VASP, with and without spin, 4 runs (108 to 109 atoms): 1,443 to 2,841 s each on 16 vCPUs (AMD EPYC).", "a search for single sites' forms with the learned potential PET-MAD-S 1.6, which only proposes structures, 2 runs (107 atoms): 235 to 257 s each on 4 vCPUs (Intel Xeon).", "a search for single sites' forms with the learned potential PET-OMat-S 1.0, which only proposes structures, 2 runs (107 atoms): 133 to 168 s each on 4 vCPUs (AMD EPYC, Intel Xeon).", "a r²SCAN relaxation in VASP, 2 runs (107 atoms): 927 to 1,092 s each on 32 vCPUs (AMD EPYC).", "a search for the guest's forms at a vacancy with the learned potential PET-MAD-S 1.6, which only proposes structures, 4 runs (108 atoms): 147 to 305 s each on 8 vCPUs (AMD EPYC).", "a search for the guest's forms at a vacancy with the learned potential PET-OMat-S 1.0, which only proposes structures, 2 runs (108 atoms): 119 to 121 s each on 8 vCPUs (AMD EPYC)."]}